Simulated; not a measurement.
{"formula": "PaCoAl", "space_group": "P-62m", "property": "plasma frequency and Fermi velocity", "method": {"name": "r²SCAN", "program": "The DFT code and BoltzTraP2 26.3.1", "known_error": "In our tests on 28 metals, its plasma frequencies missed the measured ones by 13% in the median and were mostly too high, most of all in the magnets Fe and FeSn, at 1.7 and 2.6 times the measured."}, "notes": ["BoltzTraP2 interpolated the bands from 748 irreducible k-points. The sums over the Fermi surface are at 300 K, without spin–orbit coupling. The plasma frequency is Drude's, unscreened. All electrons are taken to have one mean free path λ, which isn't calculated. Correlations that make electrons heavier are left out.", "In reality an actinide's 5f bands are much changed by spin–orbit coupling and by correlation, which are left out, so these figures are only a rough guide wherever those bands reach the Fermi level.", "The remaining notes are on the crystal's structure and ground state.", "Few compounds of Pa have been made, so a missing competing phase is likelier than usual.", "DFT can miss strong correlation in the 5f bands of protactinium, so the real states at the Fermi level may be quite different."], "values": {"plasma_frequency_eV": 2.39, "rms_fermi_velocity_1e5_m_per_s": 2.59, "resistivity_times_mean_free_path_1e-16_ohm_m2": 25.8, "lowest_plasma_frequency_eV": 1.98, "highest_plasma_frequency_eV": 3.06, "resistivity_times_mean_free_path_along_best_axis_1e-16_ohm_m2": 15.3, "resistivity_times_mean_free_path_along_worst_axis_1e-16_ohm_m2": 39.3}, "structure": {"cell": {"a": 6.706, "c": 3.953}, "sites": [["Pa", "3f", 0.4219, 0, 0], ["Co", "1a", 0, 0, 0], ["Co", "2d", "1/3", "2/3", 0.5], ["Al", "3g", 0.7672, 0, 0.5]], "relaxed_in": "r²SCAN", "starting_structure": "a guess, made by putting other elements into another crystal's structure, and relaxing or resizing it with learned potentials"}, "ground_state": {"method": "r²SCAN", "program": "dft", "energy_above_hull_meV_per_atom": 0, "magnetic_order": "none"}, "notes_on_the_results": {"notes": ["The plasma frequency is 1.98 eV in the ab plane and 3.06 along c, with a root mean square of 2.39. On their own k-mesh, these sums have 0.56 states per eV and atom at the Fermi level.", "The resistivity times λ is 39.3 × 10⁻¹⁶ Ω m² in the ab plane and 15.3 along c, with a harmonic mean of 25.8."]}, "run_times": {"this_property": ["r²SCAN single point with band energies, 2 runs (9 atoms, 360 k-points): 39 s (bands at 56 k-points) and 50 s (bands at 126 k-points) on 4 vCPUs (Intel Xeon).", "r²SCAN single point with band energies, 5 runs (9 atoms, 360 k-points): from 22 s (bands at 288 k-points) to 38 s (bands at 320 k-points) on 16 vCPUs (Intel Xeon), summing to 2.4 min.", "BoltzTraP2, band interpolation and Boltzmann transport, 4 runs (9 atoms, 8 bands): from 3 s (56 irreducible k-points) to 9 s (748 irreducible k-points) on 4 vCPUs (AMD EPYC), summing to 20 s.", "Together these used 46 vCPU-minutes."]}}